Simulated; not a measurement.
{"material": "F-43m AlP(110) on Pnma YF₃(010)", "family": "junctions of semiconductors and insulators", "design": {"substrate": "YF3", "film": "AlP", "fit": 1}, "method": "One abrupt interface between two stoichiometric slabs in vacuum, at 0 K, with the film strained to the substrate. Each crystal was relaxed beforehand in r²SCAN+rVV10 in VASP. The learned potential PET-MAD ranked its faces and endings, and with D3 chose the arrangement, and but for a ferromagnet set the film's thinning and inner displacements and each slab's far face, which DFT holds as they are. r²SCAN+rVV10 in our DFT code (PAW, 480 eV, dipole correction) relaxed up to 6 Å on each side of the interface, and the same atoms of each slab alone, for up to three pairs of endings. The values are those of the pair with the highest work of separation less what its two cuts cost in the potential. Band edges are those of the unstrained bulk crystals in HSE06, plus any spin–orbit shift from r²SCAN in VASP, lined up by the atoms' potentials in each slab's middle, and followed to the interface along any field there.", "check_against_measurements": {"summary": "The valence offsets were compared with published measurements on 103 pairs, whatever face was measured, and the conduction offsets on 40, many of them derived from measured gaps. They were 0.91 and 0.93 eV off (root mean square). Half of the valence offsets were within 0.38 eV, but 19 missed by over 1 eV, and the worst by 3.9 eV. Sorted afterwards, those with a face that is said to be made neutral by a partly filled plane, or with a warning of a field, did no better than predicting no change, and those with a gap of over 6 eV were about 1.2 eV off. The work and the dipole are unchecked. About a fifth of the library was added after this comparison: most of its magnets, ordered alloys and semimetals, every crystal of over 24 atoms, and those with Pr, Nd or a noble gas.", "properties": {"valence offset": {"bar": "missed, with a mean error in a change of 0.92 eV, against a bar of 0.35 and 1.76 for predicting no change", "least_change_taken_as_resolved": "0.95 eV"}, "conduction offset": {"bar": "missed, with a mean error in a change of 0.70 eV, against a bar of 0.35 and 1.42 for predicting no change", "least_change_taken_as_resolved": "0.95 eV"}}}, "warnings": ["Nothing tests whether the two crystals would react, or whether this interface could be grown. Other faces, endings or oxygen contents can give very different values."], "caution": "Some of these results are doubtful; see the notes after them.", "substrate": {"formula": "YF3", "space_group": "Pnma", "lattice_lengths_A": [6.37, 6.835, 4.34], "face": "(010)", "cells_in_the_ending": 1, "outer_planes_before_relaxing": "F₂, Y₂F₂ at 1.3 Å, F₂ at 2.6 Å", "hse06_gap_eV": 10.31, "spin_orbit_coupling_included": true, "bare_ionisation_energy_eV": 10.79, "bare_electron_affinity_eV": 0.48}, "film": {"formula": "AlP", "space_group": "F-43m", "lattice_lengths_A": [5.464, 5.464, 5.464], "face": "(110)", "cells_in_the_ending": 1, "outer_planes_before_relaxing": "AlP, AlP at 1.9 Å", "hse06_gap_eV": 2.27, "spin_orbit_coupling_included": false, "bare_ionisation_energy_eV": 6.24, "bare_electron_affinity_eV": 3.97}, "fit": "4 cells of AlP(110) on 3 of YF₃(010), with [1-10] along [101], in 82.9 Å² and 224 atoms; the film is strained by +1.0% and −2.7% in the plane and +0.8% along its normal", "values": {"valence_offset_eV": 5.66, "conduction_offset_eV": -2.39, "work_of_separation_J_per_m2": 0.76, "shortest_distance_across_A": 1.72, "interface_dipole_eV": 1.11, "alignment": "straddling (type I), with the lower conduction edge in AlP and the higher valence edge in AlP"}, "standard_errors": {}, "definitions": {"valence_offset_eV": "The film's valence edge less the substrate's.", "conduction_offset_eV": "The film's conduction edge less the substrate's.", "work_of_separation_J_per_m2": "The energy to part the interface into two relaxed slabs, with the film still strained.", "shortest_distance_across_A": "The shortest distance between an atom of the substrate and one of the film.", "interface_dipole_eV": "How far joining raises the film's levels against the substrate's, from where a common vacuum level puts them."}, "search": ["the learned potential PET-MAD, with D3's dispersion, relaxed 32 placings, and has a work of separation of 0.82 J/m² for this one", "YF₃ ends, before relaxing and in one cell of its face, in F₂, Y₂F₂ at 1.3 Å, F₂ at 2.6 Å", "AlP ends, before relaxing and in one cell of its face, in AlP, AlP at 1.9 Å"], "other_endings": [], "bonding": "shortest distance across 1.72 Å (Al–F, the film's atom first); contacts within 1.17 times their covalent radii and 0.7 Å of both atoms' shortest: Al–F 4.8 per nm² at 1.72–1.89 Å, P–Y 4.8 per nm² at 2.94–3.12 Å", "structure": {"cell_A": [[4.34, 6.37, 0.0], [-8.679, 6.37, 0.0], [0.0, 0.0, 53.76]], "symbols": "F F Y Y F F F F F F Y Y F F F F F F Y Y F F F F F F Y Y F F F F F F Y Y F F F F F F Y Y F F F F F F Y Y F F F F F F Y Y F F F F F F Y Y F F F F F F Y Y F F F F F F Y Y F F F F F F Y Y F F F F F F Y Y F F F F F F Y Y F F F F F F Y Y F F F F F F Y Y F F F F F F Y Y F F F F F F Y Y F F F F Al P Al P Al P Al P Al P Al P Al P Al P Al P Al P Al P Al P Al P Al P Al P Al P Al P Al P Al P Al P Al P Al P Al P Al P Al P Al P Al P Al P Al P Al P Al P Al P Al P Al P Al P Al P Al P Al P Al P Al P", "substrate_atoms": 144, "positions_from_the_learned_potential_A": [[-1.57, 10.56, 7.34], [-0.6, 7.38, 7.34], [-4.68, 5.56, 8.61], [-1.83, 8.74, 8.61], [-3.89, 9.69, 8.56], [-2.61, 6.5, 8.56], [-0.55, 7.42, 9.92], [-1.62, 10.61, 9.93], [-3.82, 11.7, 10.76], [-2.69, 8.51, 10.76], [-4.07, 7.21, 12.05], [-2.45, 10.39, 12.05], [-0.37, 9.42, 12.06], [-6.14, 6.23, 12.06], [-2.68, 8.5, 13.34], [-3.83, 11.68, 13.34], [-1.66, 10.61, 14.2], [-0.51, 7.43, 14.2], [-4.61, 5.54, 15.48], [-1.9, 8.72, 15.48], [-3.97, 9.69, 15.48], [-2.54, 6.5, 15.48], [-0.51, 7.43, 16.76], [-1.66, 10.61, 16.76], [-3.83, 11.68, 17.62], [-2.68, 8.5, 17.62], [-4.07, 7.2, 18.9], [-2.44, 10.39, 18.9], [-0.37, 9.42, 18.9], [-6.14, 6.24, 18.9], [-2.68, 8.5, 20.17], [-3.83, 11.68, 20.17], [-1.66, 10.61, 21.04], [-0.51, 7.43, 21.04], [-4.61, 5.52, 22.31], [-1.91, 8.69, 22.31], [-3.96, 9.66, 22.37], [-2.56, 6.48, 22.35], [-0.52, 7.3, 23.62], [-1.58, 10.51, 23.65], [-3.61, 11.74, 24.23], [-2.54, 8.41, 24.62], [-4.1, 7.15, 25.85], [-2.53, 10.42, 25.76], [-0.37, 9.46, 26.06], [-6.18, 6.22, 25.87], [-2.43, 8.24, 27.22], [-4.41, 11.56, 26.37], [2.77, 4.19, 7.34], [-4.94, 7.38, 7.34], [-4.68, 11.93, 8.61], [-6.17, 8.74, 8.61], [0.45, 3.32, 8.56], [-6.95, 6.5, 8.56], [-4.89, 7.42, 9.92], [2.72, 4.24, 9.93], [0.52, 5.33, 10.76], [-7.03, 8.51, 10.76], [0.27, 0.84, 12.05], [1.89, 4.02, 12.05], [-4.71, 9.42, 12.06], [2.54, 6.23, 12.06], [-7.02, 8.5, 13.34], [0.51, 5.31, 13.34], [2.68, 4.24, 14.2], [-4.85, 7.43, 14.2], [-4.61, 11.91, 15.48], [-6.24, 8.72, 15.48], [0.37, 3.32, 15.48], [-6.88, 6.5, 15.48], [-4.85, 7.43, 16.76], [2.68, 4.24, 16.76], [0.51, 5.31, 17.62], [-7.02, 8.5, 17.62], [0.27, 0.83, 18.9], [1.9, 4.02, 18.9], [-4.71, 9.42, 18.9], [2.54, 6.24, 18.9], [-7.02, 8.5, 20.17], [0.51, 5.31, 20.17], [2.68, 4.24, 21.04], [-4.85, 7.43, 21.04], [-4.57, 11.93, 22.25], [-6.21, 8.73, 22.28], [0.36, 3.33, 22.33], [-6.82, 6.52, 22.27], [-4.82, 7.38, 23.66], [2.71, 4.36, 23.54], [0.39, 5.17, 24.87], [-7.0, 8.6, 24.35], [0.35, 0.92, 25.67], [2.28, 4.18, 25.7], [-4.55, 9.28, 25.66], [2.26, 6.54, 25.76], [1.58, 2.46, 26.74], [2.21, 4.79, 27.75], [-1.57, 4.19, 7.34], [-0.6, 1.01, 7.34], [-0.34, 5.56, 8.61], [-1.83, 2.38, 8.61], [-3.89, 3.32, 8.56], [1.73, 6.5, 8.56], [-0.55, 1.05, 9.92], [-1.62, 4.24, 9.93], [-3.82, 5.33, 10.76], [-2.69, 2.14, 10.76], [0.27, 7.21, 12.05], [-2.45, 4.02, 12.05], [-0.37, 3.05, 12.06], [-1.8, 6.23, 12.06], [-2.68, 2.13, 13.34], [-3.83, 5.31, 13.34], [-1.66, 4.24, 14.2], [-0.51, 1.06, 14.2], [-0.27, 5.54, 15.48], [-1.9, 2.35, 15.48], [-3.97, 3.32, 15.48], [1.8, 6.5, 15.48], [-0.51, 1.06, 16.76], [-1.66, 4.24, 16.76], [-3.83, 5.31, 17.62], [-2.68, 2.13, 17.62], [0.27, 7.2, 18.9], [-2.44, 4.02, 18.9], [-0.37, 3.05, 18.9], [-1.8, 6.24, 18.9], [-2.68, 2.13, 20.17], [-3.83, 5.31, 20.17], [-1.66, 4.24, 21.04], [-0.51, 1.06, 21.04], [-0.27, 5.49, 22.29], [-1.94, 2.35, 22.33], [-3.98, 3.3, 22.3], [1.75, 6.51, 22.36], [-0.58, 1.06, 23.6], [-1.69, 4.24, 23.65], [-3.89, 5.28, 24.63], [-2.93, 2.25, 24.54], [0.14, 7.24, 25.76], [-2.49, 4.03, 25.87], [-0.78, 2.79, 25.81], [-1.89, 6.18, 25.9], [-0.19, 1.01, 27.78], [-3.98, 5.22, 27.36], [-4.28, 11.9, 45.8], [2.41, 4.57, 46.42], [1.47, 5.28, 44.37], [-2.89, 10.84, 44.27], [-3.96, 11.67, 42.32], [2.52, 4.49, 42.37], [1.48, 5.29, 40.41], [-2.89, 10.84, 40.41], [-3.95, 11.66, 38.46], [2.54, 4.48, 38.46], [1.48, 5.29, 36.51], [-2.89, 10.84, 36.51], [-3.95, 11.66, 34.57], [2.54, 4.48, 34.57], [1.49, 5.32, 32.66], [-2.91, 10.85, 32.59], [-3.92, 11.68, 30.57], [2.54, 4.52, 30.73], [1.21, 5.4, 29.02], [-2.71, 10.89, 28.7], [0.06, 8.72, 45.8], [-1.93, 7.75, 46.42], [-2.86, 8.47, 44.37], [1.45, 7.66, 44.27], [0.38, 8.49, 42.32], [-1.82, 7.68, 42.37], [-2.86, 8.47, 40.41], [1.45, 7.66, 40.41], [0.39, 8.47, 38.46], [-1.8, 7.66, 38.46], [-2.86, 8.47, 36.51], [1.45, 7.66, 36.51], [0.39, 8.47, 34.57], [-1.8, 7.66, 34.57], [-2.89, 8.47, 32.62], [1.44, 7.68, 32.61], [0.33, 8.48, 30.65], [-1.8, 7.59, 30.72], [-2.92, 8.61, 28.95], [1.19, 7.74, 28.59], [-6.45, 8.72, 45.8], [0.24, 1.38, 46.42], [-0.69, 2.1, 44.37], [-5.06, 7.66, 44.27], [-6.13, 8.49, 42.32], [0.35, 1.31, 42.37], [-0.69, 2.1, 40.41], [-5.06, 7.66, 40.41], [-6.12, 8.47, 38.46], [0.37, 1.29, 38.46], [-0.69, 2.1, 36.51], [-5.06, 7.66, 36.51], [-6.12, 8.47, 34.57], [0.37, 1.29, 34.57], [-0.7, 2.12, 32.66], [-5.1, 7.69, 32.59], [-6.15, 8.52, 30.6], [0.34, 1.3, 30.74], [-0.92, 2.09, 28.94], [-5.04, 7.75, 28.7], [-2.11, 5.53, 45.8], [-4.1, 4.57, 46.42], [-5.03, 5.28, 44.37], [-0.72, 4.47, 44.27], [-1.79, 5.3, 42.32], [-3.99, 4.49, 42.37], [-5.03, 5.29, 40.41], [-0.72, 4.48, 40.41], [-1.78, 5.29, 38.46], [-3.97, 4.48, 38.46], [-5.03, 5.29, 36.51], [-0.72, 4.48, 36.51], [-1.78, 5.29, 34.57], [-3.97, 4.48, 34.57], [-5.06, 5.32, 32.64], [-0.69, 4.49, 32.63], [-1.76, 5.22, 30.64], [-3.93, 4.46, 30.77], [-4.95, 5.46, 28.95], [-0.88, 4.43, 28.59]], "relaxed_positions_A": [[-1.57, 10.56, 7.34], [-0.6, 7.38, 7.34], [-4.68, 5.56, 8.61], [-1.83, 8.74, 8.61], [-3.89, 9.69, 8.56], [-2.61, 6.5, 8.56], [-0.55, 7.42, 9.92], [-1.62, 10.61, 9.93], [-3.82, 11.7, 10.76], [-2.69, 8.51, 10.76], [-4.07, 7.21, 12.05], [-2.45, 10.39, 12.05], [-0.37, 9.42, 12.06], [-6.14, 6.23, 12.06], [-2.68, 8.5, 13.34], [-3.83, 11.68, 13.34], [-1.66, 10.61, 14.2], [-0.51, 7.43, 14.2], [-4.61, 5.54, 15.48], [-1.9, 8.72, 15.48], [-3.97, 9.69, 15.48], [-2.54, 6.5, 15.48], [-0.51, 7.43, 16.76], [-1.66, 10.61, 16.76], [-3.83, 11.68, 17.62], [-2.68, 8.5, 17.62], [-4.07, 7.2, 18.9], [-2.44, 10.39, 18.9], [-0.37, 9.42, 18.9], [-6.14, 6.24, 18.9], [-2.68, 8.5, 20.17], [-3.83, 11.68, 20.17], [-1.66, 10.61, 21.04], [-0.51, 7.43, 21.04], [-4.62, 5.53, 22.34], [-1.9, 8.7, 22.33], [-3.96, 9.66, 22.34], [-2.56, 6.49, 22.33], [-0.52, 7.34, 23.61], [-1.56, 10.51, 23.64], [-3.61, 11.74, 24.19], [-2.57, 8.42, 24.57], [-4.11, 7.15, 25.85], [-2.56, 10.4, 25.76], [-0.39, 9.46, 26.0], [-6.19, 6.21, 25.83], [-2.44, 8.26, 27.15], [-4.43, 11.55, 26.32], [2.77, 4.19, 7.34], [-4.94, 7.38, 7.34], [-4.68, 11.93, 8.61], [-6.17, 8.74, 8.61], [0.45, 3.32, 8.56], [-6.95, 6.5, 8.56], [-4.89, 7.42, 9.92], [2.72, 4.24, 9.93], [0.52, 5.33, 10.76], [-7.03, 8.51, 10.76], [0.27, 0.84, 12.05], [1.89, 4.02, 12.05], [-4.71, 9.42, 12.06], [2.54, 6.23, 12.06], [-7.02, 8.5, 13.34], [0.51, 5.31, 13.34], [2.68, 4.24, 14.2], [-4.85, 7.43, 14.2], [-4.61, 11.91, 15.48], [-6.24, 8.72, 15.48], [0.37, 3.32, 15.48], [-6.88, 6.5, 15.48], [-4.85, 7.43, 16.76], [2.68, 4.24, 16.76], [0.51, 5.31, 17.62], [-7.02, 8.5, 17.62], [0.27, 0.83, 18.9], [1.9, 4.02, 18.9], [-4.71, 9.42, 18.9], [2.54, 6.24, 18.9], [-7.02, 8.5, 20.17], [0.51, 5.31, 20.17], [2.68, 4.24, 21.04], [-4.85, 7.43, 21.04], [-4.58, 11.94, 22.26], [-6.2, 8.73, 22.29], [0.37, 3.34, 22.3], [-6.84, 6.53, 22.23], [-4.84, 7.38, 23.65], [2.72, 4.35, 23.53], [0.4, 5.2, 24.76], [-7.03, 8.6, 24.32], [0.34, 0.91, 25.66], [2.25, 4.17, 25.68], [-4.59, 9.27, 25.61], [2.24, 6.53, 25.71], [1.57, 2.43, 26.71], [2.22, 4.8, 27.72], [-1.57, 4.19, 7.34], [-0.6, 1.01, 7.34], [-0.34, 5.56, 8.61], [-1.83, 2.38, 8.61], [-3.89, 3.32, 8.56], [1.73, 6.5, 8.56], [-0.55, 1.05, 9.92], [-1.62, 4.24, 9.93], [-3.82, 5.33, 10.76], [-2.69, 2.14, 10.76], [0.27, 7.21, 12.05], [-2.45, 4.02, 12.05], [-0.37, 3.05, 12.06], [-1.8, 6.23, 12.06], [-2.68, 2.13, 13.34], [-3.83, 5.31, 13.34], [-1.66, 4.24, 14.2], [-0.51, 1.06, 14.2], [-0.27, 5.54, 15.48], [-1.9, 2.35, 15.48], [-3.97, 3.32, 15.48], [1.8, 6.5, 15.48], [-0.51, 1.06, 16.76], [-1.66, 4.24, 16.76], [-3.83, 5.31, 17.62], [-2.68, 2.13, 17.62], [0.27, 7.2, 18.9], [-2.44, 4.02, 18.9], [-0.37, 3.05, 18.9], [-1.8, 6.24, 18.9], [-2.68, 2.13, 20.17], [-3.83, 5.31, 20.17], [-1.66, 4.24, 21.04], [-0.51, 1.06, 21.04], [-0.28, 5.49, 22.34], [-1.94, 2.36, 22.35], [-3.98, 3.31, 22.28], [1.74, 6.52, 22.34], [-0.59, 1.06, 23.58], [-1.7, 4.25, 23.62], [-3.87, 5.28, 24.6], [-2.92, 2.25, 24.52], [0.14, 7.25, 25.77], [-2.49, 4.03, 25.89], [-0.76, 2.82, 25.74], [-1.88, 6.18, 25.84], [-0.22, 1.01, 27.74], [-3.98, 5.23, 27.31], [-4.28, 11.92, 45.81], [2.41, 4.58, 46.42], [1.47, 5.3, 44.37], [-2.89, 10.86, 44.27], [-3.96, 11.69, 42.33], [2.52, 4.51, 42.37], [1.47, 5.31, 40.41], [-2.89, 10.86, 40.41], [-3.95, 11.68, 38.46], [2.53, 4.49, 38.46], [1.47, 5.31, 36.51], [-2.89, 10.86, 36.51], [-3.95, 11.68, 34.57], [2.53, 4.49, 34.57], [1.49, 5.33, 32.66], [-2.91, 10.86, 32.58], [-3.92, 11.69, 30.57], [2.53, 4.53, 30.72], [1.22, 5.42, 28.98], [-2.72, 10.91, 28.66], [0.06, 8.73, 45.81], [-1.93, 7.77, 46.42], [-2.87, 8.49, 44.37], [1.45, 7.68, 44.27], [0.38, 8.5, 42.33], [-1.82, 7.69, 42.37], [-2.87, 8.49, 40.41], [1.45, 7.68, 40.41], [0.39, 8.49, 38.46], [-1.8, 7.68, 38.46], [-2.87, 8.49, 36.51], [1.45, 7.68, 36.51], [0.39, 8.49, 34.57], [-1.8, 7.68, 34.57], [-2.89, 8.48, 32.62], [1.44, 7.7, 32.59], [0.34, 8.5, 30.63], [-1.8, 7.61, 30.7], [-2.93, 8.61, 28.92], [1.18, 7.77, 28.54], [-6.45, 8.73, 45.81], [0.24, 1.4, 46.42], [-0.7, 2.12, 44.37], [-5.06, 7.68, 44.27], [-6.13, 8.5, 42.33], [0.35, 1.32, 42.37], [-0.7, 2.12, 40.41], [-5.06, 7.68, 40.41], [-6.12, 8.49, 38.46], [0.36, 1.31, 38.46], [-0.7, 2.12, 36.51], [-5.06, 7.68, 36.51], [-6.12, 8.49, 34.57], [0.36, 1.31, 34.57], [-0.7, 2.13, 32.65], [-5.1, 7.7, 32.58], [-6.15, 8.53, 30.59], [0.34, 1.32, 30.72], [-0.92, 2.1, 28.9], [-5.06, 7.77, 28.64], [-2.11, 5.55, 45.81], [-4.1, 4.58, 46.42], [-5.04, 5.3, 44.37], [-0.72, 4.49, 44.27], [-1.79, 5.32, 42.33], [-3.99, 4.51, 42.37], [-5.04, 5.31, 40.41], [-0.72, 4.49, 40.41], [-1.78, 5.31, 38.46], [-3.97, 4.49, 38.46], [-5.04, 5.31, 36.51], [-0.72, 4.49, 36.51], [-1.78, 5.31, 34.57], [-3.97, 4.49, 34.57], [-5.06, 5.32, 32.64], [-0.7, 4.5, 32.61], [-1.75, 5.24, 30.61], [-3.93, 4.48, 30.74], [-4.95, 5.47, 28.91], [-0.89, 4.45, 28.53]], "largest_force_eV_per_A": 0.059}, "notes_on_the_results": {"known_limit": "The crystals have begun to react or mix, which the values include, where atoms have lost at least half of their shortest bonds to their own crystal and are bonded to the other: 2 F of YF₃ (from Y to Al). Our DFT code often warns that a k-mesh, which is shifted off Γ, lacks the crystal's symmetry. For 107 bulk crystals with that warning, the HSE06 gaps were within 0.1 eV of VASP's. Its effect on the slabs is untested.", "warnings": ["The interface has rearranged, moving an atom of F in YF₃ by 2.8 Å. The work includes that, and another search could end elsewhere."]}, "run_times": ["structure search with the learned potential PET-MAD and D3 (224 atoms): 680 s on 16 vCPUs (AMD EPYC).", "r²SCAN+rVV10 potentials and edges of a bulk crystal in our DFT code, 2 runs (2 to 16 atoms): 5 to 12 s each on 16 vCPUs (AMD EPYC).", "HSE06 band edges of a bulk crystal in our DFT code, 2 runs (2 to 16 atoms): 4 to 9 s each on 16 vCPUs (AMD EPYC, Intel Xeon).", "r²SCAN+rVV10 relaxation of a slab in our DFT code, 3 runs (80 to 224 atoms): 40 to 566 s each on 16 vCPUs (AMD EPYC, Intel Xeon).", "r²SCAN+rVV10 single point of a slab in our DFT code, 3 runs (80 to 224 atoms): 38 to 201 s each on 16 vCPUs (AMD EPYC, Intel Xeon)."]}